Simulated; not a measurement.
{"formula": "Ti8Cu3Ag", "space_group": "P4/mmm", "property": "plasma frequency and Fermi velocity", "method": {"name": "r²SCAN", "program": "The DFT code and BoltzTraP2 26.3.1", "known_error": "In our tests on 28 metals, its plasma frequencies missed the measured ones by 13% in the median and were mostly too high, most of all in the magnets Fe and FeSn, at 1.7 and 2.6 times the measured."}, "notes": ["BoltzTraP2 interpolated the bands from 288 irreducible k-points. The sums over the Fermi surface are at 300 K, without spin–orbit coupling. The plasma frequency is Drude's, unscreened. All electrons are taken to have one mean free path λ, which isn't calculated. Correlations that make electrons heavier are left out."], "values": {"plasma_frequency_eV": 3.02, "rms_fermi_velocity_1e5_m_per_s": 3.31, "resistivity_times_mean_free_path_1e-16_ohm_m2": 19.0, "lowest_plasma_frequency_eV": 2.37, "highest_plasma_frequency_eV": 3.29, "resistivity_times_mean_free_path_along_best_axis_1e-16_ohm_m2": 15.5, "resistivity_times_mean_free_path_along_worst_axis_1e-16_ohm_m2": 34.9}, "structure": {"cell": {"a": 2.928, "c": 21.921}, "sites": [["Ti", "2g", 0, 0, 0.1644], ["Ti", "2g", 0, 0, 0.321], ["Ti", "2h", 0.5, 0.5, 0.0782], ["Ti", "2h", 0.5, 0.5, 0.4066], ["Cu", "1a", 0, 0, 0], ["Cu", "2h", 0.5, 0.5, 0.243], ["Ag", "1b", 0, 0, 0.5]], "relaxed_in": "r²SCAN", "starting_structure": "a guess, made by putting other elements into another crystal's structure, and relaxing or resizing it with learned potentials"}, "ground_state": {"method": "r²SCAN", "program": "dft", "energy_above_hull_meV_per_atom": 0, "magnetic_order": "none"}, "notes_on_the_results": {"notes": ["The plasma frequency is 3.29 eV in the ab plane and 2.37 along c, with a root mean square of 3.02. On their own k-mesh, these sums have 0.50 states per eV and atom at the Fermi level.", "The resistivity times λ is 15.5 × 10⁻¹⁶ Ω m² in the ab plane and 34.9 along c, with a harmonic mean of 19.0."]}, "run_times": {"this_property": ["r²SCAN single point with band energies (12 atoms, 242 k-points, bands at 63 k-points): 22 s on 4 vCPUs (AMD EPYC).", "r²SCAN single point with band energies, 4 runs (12 atoms, 242 k-points): from 13 s (bands at 126 k-points) to 22 s (bands at 320 k-points) on 16 vCPUs (AMD EPYC), summing to 72 s.", "BoltzTraP2, band interpolation and Boltzmann transport, 3 runs (12 atoms, 10 bands): from 4 s (63 irreducible k-points) to 5 s (288 irreducible k-points) on 4 vCPUs (AMD EPYC), summing to 14 s.", "Together these used 22 vCPU-minutes."]}}